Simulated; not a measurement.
{"series": "Core-level shifts of O in germanium", "what_changes": "its site, its partner and the charge", "about": "These values are gathered from the members' own records, and the series may have further members that aren't given here. A pair of members is compared in the methods that have both. The methods disagree on it if two put it in opposite orders, each by more than any stated margin, and it's otherwise too close to tell if one is within that margin. Signs are counted likewise. A percentage is null where the mean size is within the margin. Agreement between methods doesn't show that they're right.", "quantities": [{"quantity": "its O 1s shift, against the line of O_i(0) in the same crystal, in eV", "methods_and_checks": ["Each is a ΔSCF shift in VASP, with a whole core hole, on r²SCAN's structure in a cell of 216 sites, and is positive for a higher binding energy. A small v is a vacancy. This method missed its lab check: r²SCAN's shifts of hosts' atoms were a mean 56% off those measured for the same bonds at surfaces, at interfaces and in films, mostly too large at charged defects and too small at neutral ones, and its shifts of guests were 89% off. That of Si–H in silicon had the wrong sign, and no metal's line was checked. With one k-point, atoms that should be alike beside a deep defect in silicon can differ in their places and shifts, and the most shifted of them is the one given. This host's narrow gap probably gives it the same error."], "members": [{"member": "Al_Ge–O_i(-1)", "note": "The O has 1 Al at 1.69 Å and 1 Ge at 1.76 Å.", "r²SCAN": -0.6, "HSE06": -0.61, "PBEsol": -0.55}, {"member": "As_Ge–O_i(+1)", "note": "The O has 2 Ge at 1.78 to 1.80 Å.", "r²SCAN": 0.36, "HSE06": 0.37, "PBEsol": 0.33}, {"member": "B_Ge–O_i(-1)", "note": "The O has 1 B at 1.37 Å and 1 Ge at 1.79 Å.", "r²SCAN": 0.31, "HSE06": 0.26, "PBEsol": 0.33}, {"member": "C_Ge–O_i(0)", "note": "The O has 2 Ge at 1.77 to 1.80 Å.", "r²SCAN": 0.11, "HSE06": 0.1, "PBEsol": 0.09}, {"member": "F_i–O_i(+1)", "note": "The O has 2 Ge at 1.78 to 1.83 Å.", "r²SCAN": 0.65, "HSE06": 0.68, "PBEsol": 0.54}, {"member": "F_i–O_i(-1)", "note": "The O has 2 Ge at 1.79 to 1.80 Å.", "r²SCAN": -0.33, "HSE06": -0.34, "PBEsol": -0.29}, {"member": "Ga_Ge–O_i(-1)", "note": "The O has 2 Ge at 1.79 to 1.81 Å.", "r²SCAN": -0.31, "HSE06": -0.32, "PBEsol": -0.28}, {"member": "H_i–O_i(+1)", "note": "The O has 1 H at 0.98 Å and 2 Ge at 1.91 Å.", "r²SCAN": 2.86, "HSE06": 2.92, "PBEsol": 2.63}, {"member": "N_Ge–O_i(+1)", "note": "The O has 2 Ge at 1.76 to 1.82 Å. With the hole the lowest empty level lies only 0.09 eV in PBEsol above the highest filled one, at this k-point. So some charge may have fallen towards that hole, or another final state may lie close by, and this shift is less sure.", "r²SCAN": 0.47, "HSE06": 0.47, "PBEsol": 0.42}, {"member": "N_Ge–O_i(-1)", "note": "The O has 2 Ge at 1.77 to 1.81 Å.", "r²SCAN": 0.02, "HSE06": 0.01, "PBEsol": 0.01}, {"member": "O_Ge(-2)", "note": "The O has 2 Ge at 1.82 to 1.83 Å.", "r²SCAN": -0.44, "HSE06": -0.44, "PBEsol": -0.43}, {"member": "O_Ge(0)", "note": "The O has 2 Ge at 1.85 Å.", "r²SCAN": 0.08, "HSE06": 0.12, "PBEsol": 0.02}, {"member": "O_i–O_i(0), its first O", "note": "The O has 2 Ge at 1.79 to 1.81 Å.", "r²SCAN": 0.24, "HSE06": 0.25, "PBEsol": 0.2}, {"member": "O_i–O_i(0), its second O", "note": "The O has 2 Ge at 1.79 to 1.82 Å.", "r²SCAN": 0.0, "HSE06": 0.0, "PBEsol": 0.02}, {"member": "P_Ge–O_i(+1)", "note": "The O has 1 P at 1.57 Å and 1 Ge at 1.84 Å.", "r²SCAN": 1.67, "HSE06": 1.66, "PBEsol": 1.52}, {"member": "S_Ge–O_i(+2)", "note": "The O has 2 Ge at 1.76 to 1.81 Å. With the hole the lowest empty level lies only 0.16 eV in PBEsol above the highest filled one, at this k-point. So some charge may have fallen towards that hole, or another final state may lie close by, and this shift is less sure.", "r²SCAN": 0.72, "HSE06": 0.74, "PBEsol": 0.64}, {"member": "S_Ge–O_i(0)", "note": "The O has 2 Ge at 1.77 to 1.81 Å.", "r²SCAN": 0.3, "HSE06": 0.31, "PBEsol": 0.26}, {"member": "Sb_Ge–O_i(+1)", "note": "The O has 2 Ge at 1.79 to 1.80 Å.", "r²SCAN": 0.32, "HSE06": 0.33, "PBEsol": 0.29}, {"member": "Si_Ge–O_i(0)", "note": "The O has 1 Si at 1.61 Å and 1 Ge at 1.79 Å.", "r²SCAN": 0.61, "HSE06": 0.61, "PBEsol": 0.57}], "agreement": {"margin": 0.1, "all methods": {"on_each_member's_sign": {"agree": 15, "disagree": 0, "too_close_to_tell": 4}, "on_each_pair's_order": {"agree": 149, "disagree": 0, "too_close_to_tell": 22}}, "HSE06 against r²SCAN": {"on_each_member's_sign": {"agree": 15, "disagree": 0, "too_close_to_tell": 4}, "on_each_pair's_order": {"agree": 151, "disagree": 0, "too_close_to_tell": 20}, "mean_difference": 0.00421, "mean_absolute_difference_as_percent_of_the_mean_size": 2.9, "mean_absolute_difference_in_changes_between_members_as_percent_of_their_mean_size": 3.1}, "PBEsol against r²SCAN": {"on_each_member's_sign": {"agree": 15, "disagree": 0, "too_close_to_tell": 4}, "on_each_pair's_order": {"agree": 150, "disagree": 0, "too_close_to_tell": 21}, "mean_difference": -0.0379, "mean_absolute_difference_as_percent_of_the_mean_size": 10.2, "mean_absolute_difference_in_changes_between_members_as_percent_of_their_mean_size": 9.5}}}]}